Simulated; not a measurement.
{"title": "C dissolved in CoSi, between its sites and at its vacancies", "series": ["C in silicides, at vacancies", "C in silicides, between the sites", "Light impurities in CoSi, at Co vacancies", "Light impurities in CoSi, at Si vacancies", "Light impurities in CoSi, between the sites"], "method": "Plane-wave PAW DFT in VASP 6.6.1, in a neutral periodic cell of the ideal crystal, of fixed size, with no spin–orbit coupling. The supercells have no spin, though PBEsol tested the guest's main structures for a moment. The learned potentials PET-OMat-S 1.0 and PET-MAD-S 1.6 proposed structures and shaped the optimiser's steps, and give none of the values. r²SCAN relaxed them with quicker settings: a coarse 2×2×2 k-mesh, a smearing of 0.2 eV, a cutoff of 400 eV, and softer PAW datasets, some with fewer semicore shells. Those also gave the guest's force constants, by central differences with the host held still. Its final energies are single points at 500 eV, with the recommended or harder datasets, on a 5×5×5 mesh in the coarse mesh's density (Harris's energy), extrapolated from a smearing of 0.1 eV to none. For those each structure was given any symmetry that it had within 0.1 Å, and stretched to those datasets' lattice, which was relaxed at 800 eV. r²SCAN+rVV10, PBEsol and RPBE gave single points at those structures on the coarse mesh, stretched to each one's own lattice (for r²SCAN+rVV10 only to first order, by the pressure), and take r²SCAN's correction for the mesh and its force constants. Each relaxed its own gases and elements.", "search": "Each potential relaxed the guest from starts all over the crystal and within 2.8 Å of each vacancy, and shook the lowest forms. Forms with a neighbour of another element in the vacancy, and the guest at that neighbour's site, were also sought. r²SCAN screened the unlike low ones by single points, and relaxed the likeliest. A lower form can be missed, and the guest meets no other defect or guest. Twenty random cases were searched again, harder and from another seed but with the same potentials. They gave no lower interstitial, and one trap that was 0.04 eV lower. ", "definitions": "A solution energy is that of putting one guest atom in the crystal, in the lowest form found, and is positive where that costs energy. It's static unless it has the zero-point energies, of the guest and the gas alone. At a vacancy the guest may take the empty site or lie beside it, and the removed atom joins its own pure element (hexagonal close-packed Co; diamond-cubic Si), so those energies are lower in a crystal that is poor in that element, and the sites are not for one equilibrium. A binding energy is that gained when an interstitial guest meets a vacancy that is already there. A solubility is the guests per host atom in equilibrium with 1 bar of each named gas, for an ideal gas and guests that don't meet. Above about −2 it only says how far the guest's activity must fall for the solution to be dilute, and any compound that the guest forms with the host would cap it. Values at a temperature count the guest's own harmonic vibrations and its equivalent places, but not the host's vibrations, expansion, melting or changes of phase, which can be worth a decade or two. A relaxation volume is the defect's swelling of the crystal at a fixed shape: the rise in the cell's pressure times its volume, over the bulk modulus for an even scaling of the perfect crystal. A free crystal's can differ much where the crystal is anisotropic or its atoms shift under pressure, and a small one even in sign. The strain energy is roughly what the even swelling would release, and hasn't been taken off.", "known_errors": "We found no sound measurement for this sort of guest and host, so these values are unchecked. In tests, a still finer mesh moved solution and binding energies by up to 0.07 eV (6%) in eight cases, harder datasets at 600 eV by up to 0.04 eV (1%) in six, and a self-consistent density moved five solution energies by up to 0.03 eV (1%). Seventeen metals' vacancies were within 3% of a second program's. The fine mesh's own correction can be 0.6 eV (20 to 60%), so the other methods, which borrow it, aren't wholly independent. The cell's size wasn't tested. Relaxation volumes come from the coarse mesh, and were up to 12% off for five interstitials, and probably about 20% for copper's vacancy, though one doubtful test gave 50%.", "host": {"name": "CoSi", "structure": "FeSi type", "space_group": "P2_13 (198)", "r²SCAN lattice constants, Å": [4.384, 4.384, 4.384], "r²SCAN bulk modulus, under a uniform stretch with no relaxation, GPa": 252, "supercell": "128 sites, about 12 Å or more from their images", "formation energy, eV per atom": {"r²SCAN": -0.51, "r²SCAN+rVV10": -0.53, "PBEsol": -0.74, "RPBE": -0.56}, "r²SCAN mean Bader charges, e": {"Co": -0.54, "Si": 0.54}}, "forms": {"as an interstitial": {"solution energy, eV": {"from diamond": {"static": {"r²SCAN": 4.41, "r²SCAN+rVV10": 4.46, "PBEsol": 4.19, "RPBE": 4.0}}, "from CH₄, leaving H₂": {"static": {"r²SCAN": 5.76, "r²SCAN+rVV10": 5.68, "PBEsol": 5.48, "RPBE": 5.45}, "with zero-point energies": {"r²SCAN": 5.22, "r²SCAN+rVV10": 5.15, "PBEsol": 4.95, "RPBE": 4.93}}}, "agreement": "r²SCAN, r²SCAN+rVV10, PBEsol and RPBE put the static solution energy from diamond from 4.00 to 4.46 eV, a spread of 10% of r²SCAN's value.", "log₁₀ of the solubility in this form": {"under CH₄ and H₂": {"100 °C": {"r²SCAN": -67.3, "r²SCAN+rVV10": -66.3, "PBEsol": -64.1, "RPBE": -63.4}, "400 °C": {"r²SCAN": -35.0, "r²SCAN+rVV10": -34.4, "PBEsol": -33.3, "RPBE": -32.8}, "800 °C": {"r²SCAN": -19.7, "r²SCAN+rVV10": -19.4, "PBEsol": -18.8, "RPBE": -18.3}}}, "r²SCAN's lowest form": {"form": "The guest lies 1.26 Å from the nearest site, which is one of Si.", "guest's nearest atoms' distances, Å": {"Si": [1.73, 1.77], "Co": [1.81, 1.95, 2.01]}, "guest's Bader charge, e": -1.93, "guest's Bader volume, Å³": 9.9, "quanta of the guest's vibrations, meV": [66, 81, 122], "relaxation volume, Å³": 10.8, "strain energy of the fixed cell, eV": 0.07, "atoms around the guest (x y z from it, Å)": "Si 1.04 -0.87 1.08; Si -0.18 0.93 -1.50; Co -1.68 -0.67 -0.05; Co -0.14 1.71 0.93; Co 0.71 -1.41 -1.25; Si 2.11 1.60 0.05; Si -2.35 1.62 0.04; Co -0.18 -2.79 0.92; Si -1.52 -1.43 2.22; Si -1.55 -1.43 -2.20; Co 3.02 -0.57 0.01; Co 2.04 0.74 -2.21; Si -0.10 0.78 3.06; Co 2.09 0.75 2.24; Co -2.35 0.73 2.17; Co -2.37 0.75 -2.19; Co 0.77 2.96 -1.30"}, "other low forms": [{"static energy over that form, eV": {"r²SCAN": 0.08, "r²SCAN+rVV10": 0.05, "PBEsol": -0.14, "RPBE": 0.03}, "in r²SCAN": {"form": "The guest lies 1.77 Å from the nearest site, which is one of Si.", "guest's nearest atoms' distances, Å": {"Co": [1.86, 1.86, 1.86], "Si": [1.91, 1.91, 1.91]}, "guest's Bader charge, e": -2.05, "guest's Bader volume, Å³": 9.6, "quanta of the guest's vibrations, meV": [80, 80, 82], "relaxation volume, Å³": 8.8, "strain energy of the fixed cell, eV": 0.05, "atoms around the guest (x y z from it, Å)": "Co 0.72 0.57 -1.62; Co 1.62 -0.72 0.57; Co -0.57 -1.62 -0.72; Si -0.79 -0.69 1.60; Si 0.69 1.60 0.79; Si -1.60 0.79 -0.69; Co -1.59 1.59 1.59; Si 1.60 -1.60 -1.60; Co -2.85 -0.67 0.62; Co -0.62 2.85 -0.67; Co 0.67 0.62 2.85; Si 0.71 -2.96 0.66; Si 2.96 0.66 -0.71; Si -0.66 -0.71 -2.96"}}]}, "at the Co vacancy": {"lone vacancy's formation energy, eV": {"r²SCAN": 1.25, "r²SCAN+rVV10": 1.32, "PBEsol": 1.63, "RPBE": 1.38}, "solution energy, with the making of the vacancy, eV": {"from diamond": {"static": {"r²SCAN": 4.97, "r²SCAN+rVV10": 5.01, "PBEsol": 5.05, "RPBE": 4.77}}, "from CH₄, leaving H₂": {"static": {"r²SCAN": 6.32, "r²SCAN+rVV10": 6.23, "PBEsol": 6.34, "RPBE": 6.22}, "with zero-point energies": {"r²SCAN": 5.74, "r²SCAN+rVV10": 5.66, "PBEsol": 5.79, "RPBE": 5.67}}}, "binding energy, eV": {"static": {"r²SCAN": 0.7, "r²SCAN+rVV10": 0.77, "PBEsol": 0.77, "RPBE": 0.61}, "with zero-point energies": {"r²SCAN": 0.73, "r²SCAN+rVV10": 0.81, "PBEsol": 0.79, "RPBE": 0.64}}, "agreement": "r²SCAN, r²SCAN+rVV10, PBEsol and RPBE put the static binding energy from 0.61 to 0.77 eV, a spread of 23% of r²SCAN's value.", "log₁₀ of the vacancies per host atom that would trap half of the guests": {"100 °C": {"r²SCAN": -10.3, "r²SCAN+rVV10": -11.3, "PBEsol": -11.6, "RPBE": -9.0}, "400 °C": {"r²SCAN": -5.9, "r²SCAN+rVV10": -6.5, "PBEsol": -6.8, "RPBE": -5.2}, "800 °C": {"r²SCAN": -3.9, "r²SCAN+rVV10": -4.3, "PBEsol": -4.5, "RPBE": -3.5}}, "in r²SCAN": {"form": "The guest lies 1.08 Å from the nearest site, which is one of Co. Site with no atom of its own within 0.7 Å: Co (1.1 Å from the guest).", "guest's nearest atoms' distances, Å": {"Co": [1.89, 2.03], "Si": [1.92, 2.0, 2.14, 2.2]}, "guest's Bader charge, e": -1.98, "guest's Bader volume, Å³": 11.4, "quanta of the guest's vibrations, meV": [48, 69, 75], "relaxation volume, Å³": 1.2, "strain energy of the fixed cell, eV": 0.0, "atoms around the guest (x y z from it, Å)": "Co -0.86 0.93 1.40; Si 0.09 -1.39 1.32; Si -0.77 1.57 -0.98; Co 1.26 1.59 -0.02; Si -2.07 -0.53 -0.11; Si 2.12 -0.58 -0.12; Si 1.44 0.83 2.20; Si 1.37 0.75 -2.29; Si -0.75 -2.81 -0.94; Co 1.39 -2.77 -0.06; Co -2.07 -1.39 2.13; Si 0.05 3.07 1.32; Si 0.08 -1.35 -3.06; Co -0.81 0.75 -3.16; Co -2.05 -1.44 -2.22; Co -2.95 1.66 -0.05; Co 2.27 -1.42 2.14; Co 2.26 -1.41 -2.21; Co 0.10 -0.51 3.46"}}, "at the Si vacancy": {"lone vacancy's formation energy, eV": {"r²SCAN+rVV10": 2.9, "PBEsol": 3.14, "RPBE": 2.51}, "solution energy, with the making of the vacancy, eV": {"from diamond": {"static": {"r²SCAN": 4.06, "r²SCAN+rVV10": 4.11, "PBEsol": 4.09, "RPBE": 3.79}}, "from CH₄, leaving H₂": {"static": {"r²SCAN": 5.41, "r²SCAN+rVV10": 5.33, "PBEsol": 5.38, "RPBE": 5.24}, "with zero-point energies": {"r²SCAN": 4.8, "r²SCAN+rVV10": 4.73, "PBEsol": 4.8, "RPBE": 4.66}}}, "binding energy, eV": {"static": {"r²SCAN+rVV10": 3.25, "PBEsol": 3.24, "RPBE": 2.72}, "with zero-point energies": {"r²SCAN": 3.16, "r²SCAN+rVV10": 3.32, "PBEsol": 3.3, "RPBE": 2.79}}, "log₁₀ of the vacancies per host atom that would trap half of the guests": {"100 °C": {"r²SCAN": -42.8, "r²SCAN+rVV10": -44.9, "PBEsol": -45.1, "RPBE": -37.7}, "400 °C": {"r²SCAN": -24.0, "r²SCAN+rVV10": -25.1, "PBEsol": -25.4, "RPBE": -21.1}, "800 °C": {"r²SCAN": -15.3, "r²SCAN+rVV10": -15.9, "PBEsol": -16.2, "RPBE": -13.4}}, "in r²SCAN": {"form": "The guest is on a site of Si, 0.21 Å from its centre.", "guest's nearest atoms' distances, Å": {"Co": [2.02, 2.02, 2.02, 2.09, 2.53, 2.53, 2.53]}, "guest's Bader charge, e": -0.73, "guest's Bader volume, Å³": 9.1, "quanta of the guest's vibrations, meV": [38, 38, 55], "relaxation volume, Å³": -2.8, "strain energy of the fixed cell, eV": 0.0, "atoms around the guest (x y z from it, Å)": "Co 0.69 -1.89 -0.18; Co -0.18 -0.69 1.89; Co 1.89 0.18 0.69; Co -1.20 1.20 -1.20; Co -2.41 0.16 0.77; Co 0.77 2.41 -0.16; Co -0.16 -0.77 -2.41; Si 0.70 1.54 2.08; Si -1.54 -2.08 0.70; Si 2.08 -0.70 -1.54; Si -1.48 2.31 0.73; Si -2.31 -0.73 -1.48; Si 0.73 1.48 -2.31"}}}, "run_times": ["a perfect crystal, relaxed in r²SCAN in VASP, 5 runs (2 to 8 atoms): 68 to 259 s each on 32 vCPUs (AMD EPYC, Intel Xeon).", "a perfect crystal, relaxed in PBEsol in VASP, 4 runs (2 to 8 atoms): 35 to 140 s each on 32 vCPUs (AMD EPYC, Intel Xeon).", "a perfect crystal, relaxed in RPBE in VASP, 4 runs (2 to 8 atoms): 33 to 172 s each on 32 vCPUs (AMD EPYC, Intel Xeon).", "a perfect crystal, relaxed in r²SCAN+rVV10 in VASP, 4 runs (2 to 8 atoms): 68 to 322 s each on 32 vCPUs (AMD EPYC, Intel Xeon).", "a reference gas, relaxed in r²SCAN in VASP, with its vibrations, 2 runs (2 to 5 atoms): 197 to 443 s each on 16 vCPUs (AMD EPYC).", "a reference gas, relaxed in PBEsol in VASP, with its vibrations, 2 runs (2 to 5 atoms): 195 to 223 s each on 16 vCPUs (AMD EPYC).", "a reference gas, relaxed in RPBE in VASP, with its vibrations, 2 runs (2 to 5 atoms): 90 to 269 s each on 16 vCPUs (AMD EPYC, Intel Xeon).", "a reference gas, relaxed in r²SCAN+rVV10 in VASP, with its vibrations, 2 runs (2 to 5 atoms): 550 to 2,214 s each on 16 vCPUs (AMD EPYC).", "single points in r²SCAN and r²SCAN+rVV10 in VASP, with Bader charges by critic2, and r²SCAN's levels on the fine mesh, 9 runs (127 to 129 atoms): 2,757 to 10,481 s each on 32 vCPUs (AMD EPYC, Intel Xeon).", "a PBEsol single point in VASP, on the coarse mesh, 9 runs (127 to 129 atoms): 660 to 1,486 s each on 16 vCPUs (AMD EPYC, Intel Xeon).", "a RPBE single point in VASP, on the coarse mesh, 9 runs (127 to 129 atoms): 830 to 1,958 s each on 16 vCPUs (AMD EPYC, Intel Xeon).", "a search for forms and paths with the learned potential PET-OMat-S 1.0, which only proposes structures (129 atoms): 584 s on 8 vCPUs (AMD EPYC).", "a search for forms and paths with the learned potential PET-MAD-S 1.6, which only proposes structures (129 atoms): 1,280 s on 8 vCPUs (AMD EPYC).", "the choice of the next runs, with any further paths from the learned potential PET-OMat-S 1.0, 4 runs: 1 to 2 s each on 4 vCPUs (AMD EPYC, Intel Xeon).", "a r²SCAN single point in VASP, to screen a proposed structure, 26 runs (127 to 129 atoms): 835 to 2,610 s each on 16 vCPUs (AMD EPYC, Intel Xeon).", "a r²SCAN relaxation in VASP, with the guest's force constants, 6 runs (128 to 129 atoms): 2,092 to 5,740 s each on 32 vCPUs (AMD EPYC, Intel Xeon).", "a r²SCAN search for a saddle in VASP, with the guest's force constants and a descent to its ends, 2 runs (129 atoms): 4,980 to 5,700 s each on 32 vCPUs (Intel Xeon).", "a r²SCAN search for a saddle in VASP, from an elastic band, with the guest's force constants and a descent to its ends (129 atoms): 9,054 s on 32 vCPUs (AMD EPYC).", "PBEsol single points in VASP, with and without spin, 4 runs (128 to 129 atoms): 2,405 to 2,996 s each on 16 vCPUs (AMD EPYC).", "a search for single sites' forms with the learned potential PET-MAD-S 1.6, which only proposes structures, 2 runs (127 atoms): 418 to 723 s each on 4 vCPUs (AMD EPYC).", "a search for single sites' forms with the learned potential PET-OMat-S 1.0, which only proposes structures, 2 runs (127 atoms): 180 to 318 s each on 4 vCPUs (AMD EPYC).", "a r²SCAN relaxation in VASP, 2 runs (127 atoms): 1,200 to 1,360 s each on 32 vCPUs (AMD EPYC).", "a search for the guest's forms at a vacancy with the learned potential PET-OMat-S 1.0, which only proposes structures, 4 runs (128 atoms): 159 to 269 s each on 8 vCPUs (AMD EPYC, Intel Xeon).", "a search for the guest's forms at a vacancy with the learned potential PET-MAD-S 1.6, which only proposes structures, 2 runs (128 atoms): 218 to 303 s each on 8 vCPUs (AMD EPYC, Intel Xeon)."]}